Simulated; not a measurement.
{"property": "segregation of a dopant, solute or vacancy to a planar fault", "host": "Al", "host_structure": "fcc", "fault": "top of the slip by 1/6[1 1 -2] on (1 1 1)", "guest": "Si on a site of Al", "series": ["Guests on sites of Al at the top of the slip by 1/6[1 1 -2] on (1 1 1) in fcc Al"], "definition": "A segregation energy is that of the cell with the guest at a site, less that with it at the reference, 10.4 Å from the fault's middle. A negative one means that the fault binds the guest. The crystal has slipped by 0.62 of the vector, where its energy is highest, so a negative one lowers the barrier to slip.", "method": "r²SCAN, with plane waves and PAW, in a fixed periodic cell of 120 sites, in which the faults lie 23 Å apart and the guest 9.8 Å from its images. The learned potential PET-MAD, which knows no charge, relaxed 15 starts, with the guest or its neighbours pushed off each site. r²SCAN relaxed every atom, from each ideal site, keeping each start's symmetry, with each atomic plane's centre held sideways. The plane waves faded out smoothly about a cutoff of 300 eV, with Gaussian smearing of 0.2 eV, and energies are taken to zero width. It was relaxed on 4×4×2 k-points, and its energy is on 10×10×3. The DFT code's search for lower electronic states ran on each final structure, on the coarser mesh, and included magnetic ones. PBEsol and RPBE repeated the main sites as single points on r²SCAN's structures, at 300 and 300 eV. The structures were scaled by 1.005 for PBEsol and 1.018 for RPBE, which brings the pure host to that functional's own volume. There is no spin–orbit coupling, and no vibration or temperature. Neighbours are listed out to 3.45 Å, or to 1.22 times the nearest one's distance if that is more.", "known_errors": "These segregation energies haven't been checked against measurements. Wider or longer cells, or denser k-meshes, moved the energies of ten substitutional solutes in nonmagnetic elemental metals by 0.005 eV (5%) on average, and at most by 0.02. Larger cells weren't tried in compounds. A search with three times the starts and no symmetry changed one of 13 cases drawn at random, none of them an interstitial, by over 0.01 eV. That was Ni in TiN, by 0.06, which can leave its site in several directions. A metal's expansion is an estimate, corrected by the finer mesh's stress and a guessed stiffness, and can differ by 0.05 Å from its relaxed structure's.", "segregation_energy_on_the_site_nearest_the_fault's_middle_eV": {"r2SCAN": -0.079, "PBEsol": -0.066, "RPBE": -0.066}, "agreement": "The methods agree on the sign. They span 0.013, or 18% of their mean size.", "sites": [{"height_ang": -1.19, "segregation_energy_eV": {"r2SCAN": -0.079, "PBEsol": -0.066, "RPBE": -0.066}, "r2SCAN": {"without_the_guest": {"neighbours_ang": "2 Al at 2.783, 6 Al at 2.825, 3 Al at 2.832, 1 Al at 3.283"}, "neighbours_ang": "2 Al at 2.768, 2 Al at 2.775, 3 Al at 2.783, 2 Al at 2.804, 2 Al at 2.830, 1 Al at 3.369", "move_off_the_site_ang": 0.06, "segregation_on_the_coarser_mesh_eV": -0.033}}, {"height_ang": -3.51, "segregation_energy_eV": {"r2SCAN": -0.01, "PBEsol": -0.008, "RPBE": -0.006}, "r2SCAN": {"without_the_guest": {"neighbours_ang": "9 Al at 2.824, 3 Al at 2.832"}, "neighbours_ang": "3 Al at 2.789, 6 Al at 2.813, 2 Al at 2.830, 1 Al at 2.837", "move_off_the_site_ang": 0.03, "segregation_on_the_coarser_mesh_eV": 0.029}}, {"height_ang": -5.82, "segregation_energy_eV": {"r2SCAN": -0.014}, "r2SCAN": {"without_the_guest": {"neighbours_ang": "12 Al at 2.825"}, "neighbours_ang": "3 Al at 2.807, 9 Al at 2.813", "move_off_the_site_ang": 0.0, "segregation_on_the_coarser_mesh_eV": 0.01}}, {"height_ang": -8.12, "segregation_energy_eV": {"r2SCAN": -0.003}, "r2SCAN": {"without_the_guest": {"neighbours_ang": "12 Al at 2.826"}, "neighbours_ang": "3 Al at 2.808, 9 Al at 2.812", "move_off_the_site_ang": 0.0, "segregation_on_the_coarser_mesh_eV": 0.004}}, {"height_ang": -10.43, "role": "the reference", "stands_at_eV": 0.0, "r2SCAN": {"without_the_guest": {"neighbours_ang": "12 Al at 2.826"}, "neighbours_ang": "3 Al at 2.803, 9 Al at 2.812", "move_off_the_site_ang": 0.0}}], "change_in_the_fault's_energy_for_each_percent_of_those_sites_mJ_per_m2": {"about": "It's an estimate for dilute guests spread at random, with no segregation. One part sums the energies on the 6 atomic planes of Al nearest the fault, and is uncertain by about 0.7, from the reference alone. The other is from the fault's own stress, as each per cent changes the lattice by −0.051%, taken as alike along all axes.", "r2SCAN": -4.7, "its_parts": {"from_the_sites": -4.7, "from_the_lattice": 0.0}}, "relaxation_volume_at_the_reference_from_the_cell's_pressure_r2SCAN_ang3": -2.4, "clean_fault_r2SCAN": {"energy_mJ_per_m2": 218, "expansion_along_the_normal_ang": 0.09, "volume_for_each_site_ang3": 16.02}, "perfect_crystal_r2SCAN": {"space_group": "Fm-3m (225)", "unstrained_cell_to_which_the_indices_refer": {"a_ang": 3.995, "b_ang": 3.995, "c_ang": 3.995, "alpha": 90.0, "beta": 90.0, "gamma": 90.0}, "bulk_modulus_at_fixed_shape_and_sites_GPa": 92}, "structures_r2SCAN": {"about": "The atoms are those nearest the guest, in Å from it, with z along the fault's normal.", "cell_ang": [[8.475, -4.893, 0.0], [0.0, 9.786, 0.0], [-0.537, 1.321, 23.177]], "at_a_height_of_-1.19_ang": ["Si 0.000 0.000 0.000", "Al -0.539 1.290 2.389", "Al 0.847 -1.111 2.389", "Al -0.015 1.624 -2.251", "Al 1.398 -0.823 -2.251", "Al 2.780 -0.012 0.070", "Al 1.379 2.415 0.070", "Al -1.421 -0.820 -2.251", "Al -1.405 -2.425 0.069", "Al -2.803 -0.004 0.069", "Al 1.399 -2.459 0.046", "Al -1.430 2.442 0.045", "Al -1.987 -1.147 2.467", "Al 2.292 1.324 2.462", "Al 2.808 1.622 -2.248", "Al -0.014 -3.267 -2.255", "Al -2.836 1.622 -2.255", "Al -0.545 -3.573 2.440", "Al -3.367 1.314 2.440", "Al 3.688 -1.133 2.442", "Al 0.863 3.761 2.443", "Al -0.545 -0.314 4.745", "Al 1.397 0.807 -4.559", "Al -1.423 0.808 -4.561", "Al -0.012 -1.636 -4.561", "Al 4.223 -0.822 -2.247", "Al 2.816 -3.273 -2.255", "Al -1.426 4.076 -2.255", "Al -2.839 -3.266 -2.245", "Al 4.222 2.438 0.073"], "at_the_reference": ["Si 0.000 0.000 0.000", "Al 1.404 0.810 2.286", "Al -0.002 -1.623 2.286", "Al -1.407 0.809 2.286", "Al 1.404 2.434 -0.004", "Al 2.810 -0.001 -0.004", "Al 1.403 -0.811 -2.296", "Al -0.001 1.621 -2.296", "Al 1.404 -2.437 -0.003", "Al -1.406 -0.812 -2.296", "Al -1.408 2.434 -0.004", "Al -1.407 -2.436 -0.003", "Al -2.813 -0.001 -0.003", "Al 2.819 -1.630 2.295", "Al -0.001 3.256 2.295", "Al -2.821 -1.629 2.295", "Al 2.818 1.627 -2.306", "Al -2.822 1.627 -2.305", "Al -0.002 -3.258 -2.306", "Al -0.001 1.627 4.604", "Al -1.411 -0.815 4.603", "Al 1.408 -0.814 4.604", "Al 2.823 3.260 2.295", "Al 1.410 -4.078 2.295", "Al -2.826 3.260 2.294", "Al 1.409 0.813 -4.610", "Al -4.238 0.815 2.294", "Al -1.411 0.812 -4.610", "Al -0.002 -1.629 -4.611", "Al 4.235 -0.817 -2.305"]}, "run_times": ["r²SCAN relaxation of the perfect crystal, in the DFT code (1 atoms): 9 s on 8 vCPUs (AMD EPYC).", "r²SCAN single points of the perfect crystal, in the DFT code (10 atoms): 59 s on 8 vCPUs (AMD EPYC).", "r²SCAN relaxations and single points along a slip, in the DFT code, 2 runs (10 atoms): 62 to 598 s each on 16 vCPUs (AMD EPYC).", "a search of a guest's sites and forms on the learned potential PET-MAD (120 atoms): 63 s on 16 vCPUs (AMD EPYC).", "r²SCAN runs of the wide cell without a guest, in the DFT code, 2 runs (120 atoms): 120 to 200 s each on 16 vCPUs (AMD EPYC, Intel Xeon 6975P-C).", "r²SCAN relaxation and single point of a guest at one site, in the DFT code, 5 runs (120 atoms): 551 to 829 s each on 16 vCPUs (AMD EPYC, Intel Xeon).", "PBEsol search for the perfect crystal's volume, in the DFT code (1 atoms): 4 s on 8 vCPUs (AMD EPYC).", "PBEsol single points on r²SCAN's structures, in the DFT code, 3 runs (120 atoms): 320 to 434 s each on 16 vCPUs (Intel Xeon).", "RPBE search for the perfect crystal's volume, in the DFT code (1 atoms): 5 s on 8 vCPUs (AMD EPYC).", "RPBE single points on r²SCAN's structures, in the DFT code, 3 runs (120 atoms): 309 to 420 s each on 16 vCPUs (AMD EPYC 9755, Intel Xeon 6975P-C, Intel Xeon Platinum 8488C)."]}